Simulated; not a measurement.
{"series": "Adsorption of the compounds MMe3 on Ge(111), with one H on each top Ge atom", "what_changes": "the central atom M", "about": "These values are gathered from the members' own records, and the series may have further members that aren't given here. A pair of members is compared in the methods that have both. The methods disagree on it if two put it in opposite orders, each by more than any stated margin, and it's otherwise too close to tell if one is within that margin. Signs are counted likewise. A percentage is null where the mean size is within the margin. Agreement between methods doesn't show that they're right.", "quantities": [{"quantity": "adsorption energy, in eV", "methods_and_checks": ["Plane-wave PAW DFT, with one adsorbate in a periodic slab's cell. A learned potential proposed the poses, r²SCAN+rVV10 relaxed the best, and the other functionals took its lowest structure, which they relaxed again on metals and left as it was elsewhere, so another form may be lower in them. Each value is for the lowest structure found in which the adsorbate stays whole, counted from the clean slab and the free adsorbate, and is negative for binding. A member that reacted in every start, or in effect in its lowest structure, is missing. Reactions weren't searched for and no barrier was calculated, so a member with no remark on a lower product may be only metastable too. Members can also differ in their cell, as each one's coverage shows, and unlike surfaces in their slab's thickness and in how fully they're ended."], "members": [{"member": "AlMe3", "note": "0.8 per nm²; Al partly bonded to the surface's H at 2.00 Å; counted from the monomer, though its vapour can be largely dimers; its class is unchecked against measurements", "r²SCAN+rVV10": -0.45, "rev-vdW-DF2": -0.43, "RPBE-D3": -0.45, "HSE06-D3": -0.6, "ωB97M-V": -0.46}, {"member": "GaMe3", "note": "0.8 per nm²; Ga partly bonded to the surface's H at 2.08 Å; its class is unchecked against measurements", "r²SCAN+rVV10": -0.41, "rev-vdW-DF2": -0.38, "RPBE-D3": -0.39, "HSE06-D3": -0.54, "ωB97M-V": -0.41}, {"member": "InMe3", "note": "0.8 per nm²; In partly bonded to the surface's H at 2.24 Å; the search also met a lower product of a reaction, at -1.64 eV in r²SCAN+rVV10; its class is unchecked against measurements", "r²SCAN+rVV10": -0.43, "rev-vdW-DF2": -0.4, "RPBE-D3": -0.41, "HSE06-D3": -0.58, "ωB97M-V": -0.44}], "agreement": {"margin": 0.05, "all methods": {"on_each_member's_sign": {"agree": 3, "disagree": 0}, "on_each_pair's_order": {"agree": 0, "disagree": 0, "too_close_to_tell": 3}}, "rev-vdW-DF2 against r²SCAN+rVV10": {"on_each_member's_sign": {"agree": 3, "disagree": 0}, "on_each_pair's_order": {"agree": 0, "disagree": 0, "too_close_to_tell": 3}, "mean_difference": 0.0267, "mean_absolute_difference_as_percent_of_the_mean_size": 6.2, "mean_absolute_difference_in_changes_between_members_as_percent_of_their_mean_size": null}, "RPBE-D3 against r²SCAN+rVV10": {"on_each_member's_sign": {"agree": 3, "disagree": 0}, "on_each_pair's_order": {"agree": 0, "disagree": 0, "too_close_to_tell": 3}, "mean_difference": 0.0133, "mean_absolute_difference_as_percent_of_the_mean_size": 3.1, "mean_absolute_difference_in_changes_between_members_as_percent_of_their_mean_size": null}, "HSE06-D3 against r²SCAN+rVV10": {"on_each_member's_sign": {"agree": 3, "disagree": 0}, "on_each_pair's_order": {"agree": 0, "disagree": 0, "too_close_to_tell": 3}, "mean_difference": -0.143, "mean_absolute_difference_as_percent_of_the_mean_size": 33.3, "mean_absolute_difference_in_changes_between_members_as_percent_of_their_mean_size": null}, "ωB97M-V against r²SCAN+rVV10": {"on_each_member's_sign": {"agree": 3, "disagree": 0}, "on_each_pair's_order": {"agree": 0, "disagree": 0, "too_close_to_tell": 3}, "mean_difference": -0.00667, "mean_absolute_difference_as_percent_of_the_mean_size": 1.6, "mean_absolute_difference_in_changes_between_members_as_percent_of_their_mean_size": null}}}]}